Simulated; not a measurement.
{"reaction": "Ru(CH2CHCH2)2(cod) + HI → Ru(CH2CHCH2)(cod)I + CH3CHCH2", "what": "Protolysis in the gas: the I of HI takes the place of CH2CHCH2 on Ru, and that leaves with its H.", "abbreviations": {"cod": "1,5-cyclooctadiene, C8H12", "CH2CHCH2": "allyl"}, "about": "One reaction of two uncharged molecules in the gas. The first is a precursor for atomic layer or chemical vapour deposition, a fragment of one or the product of its earlier exchanges, and the other a co-reactant, etchant, by-product or radical that it may meet. Such reactions run where doses overlap, and are only analogues of those on a surface. The reaction was listed by rule, so the same pair may react faster in another way, and its molecules may never have been made. Each is taken as a monomer, though some, such as BH3 and many of Al's, dimerise. Formulas show which atoms are joined, and no multiple bonds.", "method": {"program": "PySCF 2.15.1, in Gaussian basis sets with density fitting. Elements beyond Kr have scalar-relativistic core potentials, and lighter ones no relativity.", "search": "The learned potential OrbMol-v2 searched each molecule's shapes, conformers and spins. It sought the path from random guesses with the bonds half made, and by drawing the free molecules together, and followed each saddle down on both sides. Isomers of one complex are taken to interconvert freely.", "structures": "The lowest few forms of each molecule and the lowest path's saddles were relaxed in ωB97X-D3(BJ), in def2-TZVP with def2-SVP on C and H. So were that path's intermediates, and the reactants' complex and the deepest one where the potential binds them by over 34 kJ/mol, in one whole spin. That functional also gave the harmonic vibrations (by finite differences), the dipoles, the Mayer bond orders and the Hirshfeld charges, whose free atoms are spherical, spin-restricted Hartree–Fock ones.", "energies": "Single points on those structures in def2-TZVPD, with no counterpoise correction. ωB97M-V is the main method, and each molecule has the spin that is lowest in it. Open shells are unrestricted, and so is a singlet saddle, pair's complex or molecule with a partly filled d shell, where ωB97X-D3(BJ) finds that lower. Those states were tested for stability only in that functional, from which the others start. The d⁰ molecules of Cr, Ru and Os were tested too, unless a doubt says otherwise, but are taken as open shells only where all four functionals prefer that by 8 kJ/mol or more, since exact exchange favours it. Other singlet molecules are restricted and untested. r²SCAN has no exact exchange, and usually puts barriers too low. Spin–orbit coupling is left out, but for the levels of free O, OH and halogen atoms, which are from separate first-order PBE0 runs in our DFT code.", "thermal_terms": "Ideal gases at 1 bar, of rigid rotors with unscaled harmonic vibrations, each in one conformer. The entropy of modes under about 100 cm⁻¹ is damped by Grimme's formula. All the methods share these terms.", "rates": "Transition-state theory from the free reactants over each saddle, with Eckart's tunnelling. That is in series with their meeting, as hard spheres 5 Å across, and with the products' parting, by detailed balance with such a meeting (or for a single product, with its falling apart at kT/h). They're forward rates, in the limit of high pressure, with any complex in a steady state. An error of 10 kJ/mol changes one eightfold at 300 °C. The shared entropies' error can be tenfold too, and isn't in the spread."}, "known_errors": ["Against measurements on small molecules, ωB97M-V missed three of our five marks. Its reaction enthalpies are off by 7 kJ/mol on average (8%) in 27 cases with no transition metal, which passed, and by 20 (24%) in 14 with one, which missed. Its 16 rates of abstraction are off threefold on average, which passed. Its 12 other rates are off twentyfold, and their changes between like cases by 106%, which missed. The worst are its only two of transition metals: Ti(NMe2)4 with NH3 is ten million times too slow, for no known reason, and Fe(CO)4 with H2, which changes spin, 20,000 times too fast. Its 20 activation energies are off by 7 kJ/mol (42%), which missed. In that order CCSD(T), which lacks that Ti case, is off by 6%, 16%, elevenfold, eightfold and 21%. Four more cases have no calculated rate. Nearly all the rates are of silanes and germanes, and none is of Mo, W, Ru, Rh or Ir, nor of an exchange between centres, a silylation, an addition to an oxo or a transfer of O.", "In 47 random cases with a rate, most of them small, a separate search from other random starts gave one over ten times higher in 1 (2%), by 300,000 times, and over ten times lower in 2.", "DFT refines only the potential's lowest saddle for a stage, unless that fails. "], "molecules": {"Ru(CH2CHCH2)2(cod)": {"spin": "singlet", "reacting_bonds": ["Ru–C 2.17 Å, order 0.49; summed over that group's 3 donor atoms, 1.85"], "charges_e": ["Ru +0.40"], "dipole_D": 0.11, "symmetry_number": 2}, "HI": {"spin": "singlet", "reacting_bonds": ["H–I 1.61 Å, order 0.99"], "dipole_D": 0.51, "symmetry_number": 1}, "Ru(CH2CHCH2)(cod)I": {"spin": "singlet", "reacting_bonds": ["Ru–I 2.67 Å, order 0.89"], "charges_e": ["Ru +0.41"], "dipole_D": 5.24, "symmetry_number": 1}, "CH3CHCH2": {"spin": "singlet", "reacting_bonds": ["H–C 1.10 Å, order 0.96"], "dipole_D": 0.39, "symmetry_number": 1}}, "reaction_enthalpy_at_298_K_kJ_mol": {"ωB97M-V": -32.4, "PW6B95-D3(BJ)": -40.2, "PBE0-D3(BJ)": -40.8, "r²SCAN-D4": -33.7, "range": "8.4 kJ/mol, 23% of their mean size", "signs": "agree"}, "of_which_zero_point_kJ_mol": 5.6, "reaction_entropy_at_298_K_J_mol_K": 66.0, "ωB97M-V_reaction_free_energy_at_1_bar_kJ_mol": {"100 °C": -56.5, "200 °C": -62.1, "300 °C": -67.5, "400 °C": -72.5}, "paths": [{"whole_spin": "singlet", "tries": 216, "path": "The lowest found. A lower one may exist.", "stages": [{"saddle_between": "the reactants' complex and an intermediate that of the reacting bonds has only the old Ru–C and the new H–C, by descents on the potential, whose saddle is like this one", "imaginary_mode_cm-1": "1170i", "enthalpy_over_the_free_reactants_at_298_K_kJ_mol": {"ωB97M-V": 41.1, "PW6B95-D3(BJ)": 32.3, "PBE0-D3(BJ)": 22.7, "r²SCAN-D4": 26.4, "range": "18.4 kJ/mol, 60% of their mean size", "signs": "agree"}, "of_which_zero_point_kJ_mol": 2.8, "entropy_at_298_K_J_mol_K": -144.9, "parting": ["Ru–C 2.16 Å, order 0.52; summed over that group's 3 donor atoms, 1.67", "H–I 1.97 Å, order 0.55"], "forming": ["Ru–I 4.08 Å, order 0.09", "H–C 1.48 Å, order 0.31"], "charge_on_the_first_reactants_atoms_e": 0.3, "structure_Å": "Ru 0.00 0.00 0.00; C -1.30 -1.77 0.38; H -0.76 -2.68 0.13; H -1.84 -1.79 1.34; C -1.83 -0.96 -0.65; H -2.70 -0.34 -0.42; C -1.06 -0.70 -1.80; H -1.45 0.02 -2.53; H -0.46 -1.50 -2.25; C 0.74 1.99 -0.87; H 1.14 1.98 -1.89; H 1.39 2.43 -0.11; C -0.64 1.94 -0.70; H -1.28 1.88 -1.58; C -1.26 1.83 0.60; H -0.79 2.40 1.42; H -2.34 1.98 0.57; C 1.38 -1.68 -0.43; H 0.87 -2.35 -1.12; C 1.92 -0.52 -0.99; H 1.78 -0.37 -2.07; C 3.10 0.21 -0.38; H 4.01 -0.39 -0.53; H 3.26 1.15 -0.94; C 2.91 0.52 1.12; H 3.42 -0.23 1.73; H 3.40 1.48 1.35; C 1.45 0.60 1.56; H 1.13 1.58 1.93; C 0.72 -0.49 2.04; H -0.10 -0.29 2.72; C 1.27 -1.90 2.11; H 1.97 -1.97 2.97; H 0.43 -2.58 2.35; C 1.95 -2.35 0.81; H 3.04 -2.16 0.86; H 1.85 -3.44 0.70; I -2.79 0.26 2.96; H -1.59 0.67 1.46"}, {"saddle_between": "an intermediate that of the reacting bonds has only the old Ru–C and the new H–C and the products' complex, by descents on the potential, whose saddle is like this one", "imaginary_mode_cm-1": "117i", "enthalpy_over_the_free_reactants_at_298_K_kJ_mol": {"ωB97M-V": 28.3, "PW6B95-D3(BJ)": 19.2, "PBE0-D3(BJ)": 26.9, "r²SCAN-D4": 28.1, "range": "9.1 kJ/mol, 36% of their mean size", "signs": "agree"}, "of_which_zero_point_kJ_mol": 14.1, "entropy_at_298_K_J_mol_K": -131.0, "parting": ["Ru–C 2.19 Å, order 0.59; summed over that group's 3 donor atoms, 1.30", "H–I 2.92 Å, order 0.00"], "forming": ["Ru–I 4.05 Å, order 0.20", "H–C 1.11 Å, order 0.87"], "charge_on_the_first_reactants_atoms_e": 0.59, "structure_Å": "Ru 0.00 0.00 0.00; C -1.57 -2.29 -0.06; H -1.18 -3.05 -0.76; H -2.47 -2.64 0.46; C -1.81 -0.97 -0.74; H -2.68 -0.40 -0.38; C -1.11 -0.57 -1.86; H -1.41 0.31 -2.42; H -0.50 -1.29 -2.41; C 0.08 1.96 -0.78; H 0.07 2.06 -1.88; H 0.85 2.57 -0.31; C -1.20 1.82 -0.14; H -2.09 1.70 -0.76; C -1.28 1.50 1.20; H -0.55 1.85 1.94; H -2.21 1.13 1.64; C 1.80 0.88 1.31; H 1.42 1.86 1.60; C 1.26 -0.21 1.94; H 0.46 -0.07 2.66; C 1.81 -1.62 1.90; H 2.62 -1.70 2.63; H 1.00 -2.27 2.27; C 2.28 -2.08 0.51; H 3.34 -1.83 0.35; H 2.23 -3.18 0.47; C 1.46 -1.52 -0.64; H 0.91 -2.27 -1.22; C 1.74 -0.32 -1.30; H 1.39 -0.22 -2.34; C 2.88 0.62 -0.98; H 3.81 0.21 -1.43; H 2.70 1.57 -1.50; C 3.09 0.87 0.52; H 3.76 0.11 0.95; H 3.60 1.84 0.65; I -1.91 -1.27 3.34; H -0.85 -2.17 0.78"}], "lowest_complexes_found": [{"what": "the products' complex", "enthalpy_over_the_free_reactants_at_298_K_kJ_mol": {"ωB97M-V": -89.2, "PW6B95-D3(BJ)": -94.3, "PBE0-D3(BJ)": -87.1, "r²SCAN-D4": -74.4, "range": "19.9 kJ/mol, 23% of their mean size", "signs": "agree"}, "entropy_at_298_K_J_mol_K": -130.3, "parting": ["Ru–C 2.39 Å, order 0.47; summed over that group's 3 donor atoms, 0.86", "H–I 2.91 Å, order 0.00"], "forming": ["Ru–I 2.73 Å, order 0.83", "H–C 1.10 Å, order 0.95"], "charge_on_the_first_reactants_atoms_e": 0.24}, {"what": "an intermediate that of the reacting bonds has only the old Ru–C and the new H–C", "enthalpy_over_the_free_reactants_at_298_K_kJ_mol": {"ωB97M-V": 18.0, "PW6B95-D3(BJ)": 16.9, "PBE0-D3(BJ)": 17.0, "r²SCAN-D4": 25.2, "range": "8.3 kJ/mol, 43% of their mean size", "signs": "agree"}, "entropy_at_298_K_J_mol_K": -131.9, "parting": ["Ru–C 2.13 Å, order 0.62; summed over that group's 3 donor atoms, 1.58", "H–I 3.00 Å, order 0.07"], "forming": ["Ru–I 4.41 Å, order 0.08", "H–C 1.18 Å, order 0.69"], "other_bonds_between_the_two": ["Ru–H 1.91 Å, order 0.25"], "charge_on_the_first_reactants_atoms_e": 0.64}]}], "rates": {"°C": [100, 200, 300, 400], "log10_rate_constant_cm3_per_molecule_and_s": {"ωB97M-V": [-19.4, -18.2, -17.4, -16.9], "PW6B95-D3(BJ)": [-18.2, -17.3, -16.6, -16.2], "PBE0-D3(BJ)": [-17.3, -16.5, -16.0, -15.6], "r²SCAN-D4": [-17.6, -16.8, -16.3, -15.9], "range": [2.1, 1.7, 1.4, 1.3]}, "ωB97M-V_log10_chance_per_collision": [-9.8, -8.7, -7.9, -7.4], "ωB97M-V_limited_at_300_°C_by": "a saddle", "ωB97M-V_tunnelling_factor_at_the_highest_saddle": [2.6, 1.8, 1.5, 1.3]}, "run_times": ["search over shapes, conformers and spins, with the learned potential OrbMol-v2, 2 runs (30 to 37 atoms): 171 to 225 s each on 16 vCPUs (AMD EPYC).", "ωB97X-D3(BJ) relaxations and vibrations, and single points in four functionals, in PySCF, 2 runs (30 to 37 atoms): 7,292 to 10,544 s each on 16 vCPUs (AMD EPYC, Intel Xeon).", "search over shapes, conformers and spins, with the learned potential OrbMol-v2, 2 runs (2 to 9 atoms): 7 to 29 s each on 4 vCPUs (AMD EPYC, Intel Xeon).", "ωB97X-D3(BJ) relaxations and vibrations, and single points in four functionals, in PySCF, 2 runs (2 to 9 atoms): 11 to 117 s each on 4 vCPUs (AMD EPYC).", "search for a reaction's path, with the learned potential OrbMol-v2, 2 runs (39 atoms): 3,390 to 3,648 s each on 16 vCPUs (AMD EPYC).", "ωB97X-D3(BJ) saddle search and vibrations, and single points in four functionals, in PySCF, 2 runs (39 atoms): 11,152 to 11,747 s each on 16 vCPUs (AMD EPYC).", "ωB97X-D3(BJ) relaxation of a complex, its vibrations, and single points in four functionals, in PySCF, 2 runs (39 atoms): 9,645 to 16,536 s each on 16 vCPUs (AMD EPYC, Intel Xeon)."]}